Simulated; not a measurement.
{"material": "F-43m InSb(110) on Pnnm In₄Te₃(010)", "family": "junctions of semiconductors and insulators", "design": {"substrate": "In4Te3", "film": "InSb", "fit": 1}, "method": "One abrupt interface between two stoichiometric slabs in vacuum, at 0 K, with the film strained to the substrate. Indices are on the axes of each space group's standard setting. Each crystal was relaxed beforehand in r²SCAN+rVV10 in VASP. The learned potential PET-MAD ranked its faces and endings, and with D3 chose the arrangement, and but for magnetic metals and some other magnets set the film's thinning and inner displacements and each slab's far face, which DFT holds as they are. r²SCAN+rVV10 in our DFT code (PAW, 480 eV, dipole correction) relaxed up to 6 Å on each side of the interface, and the same atoms of each slab alone, for up to three pairs of endings. The values are those of the pair with the highest work of separation less the cost of its two cuts, which is the potential's less what the bare slabs gain in DFT. Band edges are those of the unstrained bulk crystals in HSE06, plus any spin–orbit shift from r²SCAN in VASP, lined up by the atoms' potentials in each slab's middle, and followed to the interface along any field there.", "check_against_measurements": {"summary": "The valence offsets were compared with published measurements on 103 pairs, whatever face was measured, and the conduction offsets on 40, many of them derived from measured gaps. They were 0.91 and 0.93 eV off (root mean square). Half of the valence offsets were within 0.38 eV, but 19 missed by over 1 eV, and the worst by 3.9 eV. Sorted afterwards, those with a face that is said to be made neutral by a partly filled plane, or with a warning of a field, did no better than predicting no change, and those with a gap of over 6 eV were about 1.2 eV off. The work and the dipole are unchecked. About a fifth of the library was added after this comparison: most of its magnets, ordered alloys and semimetals, every crystal of over 24 atoms, and those with Pr, Nd or a noble gas.", "properties": {"valence offset": {"bar": "missed, with a mean error in a change of 0.92 eV, against a bar of 0.35 and 1.76 for predicting no change", "least_change_taken_as_resolved": "0.95 eV"}, "conduction offset": {"bar": "missed, with a mean error in a change of 0.70 eV, against a bar of 0.35 and 1.42 for predicting no change", "least_change_taken_as_resolved": "0.95 eV"}}}, "known_limit": "Our DFT code often warns that a k-mesh, which is shifted off Γ, lacks the crystal's symmetry. For 107 bulk crystals with that warning, the HSE06 gaps were within 0.1 eV of VASP's. Its effect on the slabs is untested.", "warnings": ["Only those faces of In₄Te₃ that have small cells were tried, so it may have one of lower energy.", "Nothing tests how far the two crystals would react in time, or whether this interface could be grown. Other faces, endings or oxygen contents can give very different values."], "caution": "Some of these results are doubtful; see the notes after them.", "substrate": {"formula": "In4Te3", "space_group": "Pnnm", "lattice_lengths_A": [12.834, 15.778, 4.45], "face": "(010)", "cells_in_the_ending": 1, "outer_planes_before_relaxing": "InTe, In at 1.8 Å, Te at 2.7 Å", "on_the_relaxed_bare_face": "each element's outermost atom lies at a depth of 0.0 Å for Te and 0.4 Å for In", "hse06_gap_eV": 0.47, "r2scan_rvv10_gap_without_spin_orbit_coupling_eV": 0.36, "spin_orbit_coupling_included": true, "bare_ionisation_energy_eV": 4.57, "bare_electron_affinity_eV": 4.11}, "film": {"formula": "InSb", "space_group": "F-43m", "lattice_lengths_A": [6.528, 6.528, 6.528], "face": "(110)", "cells_in_the_ending": 1, "outer_planes_before_relaxing": "InSb, InSb at 2.3 Å", "on_the_relaxed_bare_face": "each element's outermost atom lies at a depth of 0.0 Å for Sb and 0.9 Å for In", "note": "The lattice lengths are the unstrained crystal's, and the bare levels the strained film's.", "hse06_gap_eV": 0.09, "r2scan_rvv10_gap_without_spin_orbit_coupling_eV": 0.09, "spin_orbit_coupling_included": true, "bare_ionisation_energy_eV": 4.52, "bare_electron_affinity_eV": 4.43}, "fit": "2 cells of InSb(110) on 1 of In₄Te₃(010), with [1-10] along [001], in 57.1 Å² and 82 atoms; the film is strained by −1.7% and −3.6% in the plane and +2.0% along its normal", "values": {"valence_offset_eV": 0.28, "conduction_offset_eV": -0.09, "work_of_separation_J_per_m2": 0.36, "shortest_distance_across_A": 3.0, "interface_dipole_eV": 0.23, "alignment": "between types I and II, as the two conduction edges are nearly level"}, "standard_errors": {}, "definitions": {"valence_offset_eV": "The film's valence edge less the substrate's.", "conduction_offset_eV": "The film's conduction edge less the substrate's.", "work_of_separation_J_per_m2": "The energy to part the interface into two relaxed slabs, with the film still strained.", "shortest_distance_across_A": "The shortest distance between an atom of the substrate and one of the film.", "interface_dipole_eV": "How far joining raises the film's levels against the substrate's, from where a common vacuum level puts them."}, "search": ["the learned potential PET-MAD, with D3's dispersion, relaxed 32 placings, and has a work of separation of 0.38 J/m² for this one", "In₄Te₃ ends, before relaxing and in one cell of its face, in InTe, In at 1.8 Å, Te at 2.7 Å", "InSb ends, before relaxing and in one cell of its face, in InSb, InSb at 2.3 Å"], "other_endings": [], "bonding": "shortest distance across 3.00 Å (In–Te, the film's atom first); contacts within 1.17 times their covalent radii and 0.7 Å of both atoms' shortest: In–Te 1.8 per nm² at 3.00 Å", "structure": {"cell_A": [[4.45, 0.0, 0.0], [0.0, 12.834, 0.0], [0.0, 0.0, 64.0]], "symbols": "Te In In Te In In Te Te In In Te Te In In In In Te Te In In Te Te In In Te Te In In In In Te Te In In Te Te In In Te In In Te In Sb In Sb In Sb In Sb In Sb In Sb In Sb In Sb In Sb In Sb In Sb In Sb In Sb In Sb In Sb In Sb In Sb In Sb In Sb In Sb", "substrate_atoms": 42, "positions_from_the_learned_potential_A": [[4.45, 8.24, 7.27], [4.45, 11.35, 7.69], [2.22, 8.19, 9.03], [2.22, 10.95, 10.05], [2.23, 6.76, 11.42], [4.45, 10.9, 12.02], [2.23, 1.77, 11.82], [0.01, 8.15, 12.79], [2.22, 4.37, 12.94], [0.01, 0.58, 13.29], [0.0, 4.62, 14.81], [2.22, 10.92, 15.13], [2.22, 7.76, 15.2], [0.0, 1.87, 15.75], [0.0, 10.96, 16.91], [2.22, 5.08, 17.47], [2.22, 1.91, 17.54], [0.0, 8.21, 17.85], [0.0, 12.51, 19.23], [2.22, 8.41, 19.72], [0.0, 4.66, 19.89], [2.22, 11.08, 20.67], [0.0, 1.99, 20.83], [2.22, 6.1, 21.32], [2.22, 1.8, 22.7], [0.0, 8.33, 23.01], [0.0, 11.5, 23.09], [2.22, 4.54, 23.64], [2.22, 8.29, 24.8], [0.0, 1.34, 25.36], [0.0, 4.51, 25.43], [2.22, 11.04, 25.74], [2.22, 6.97, 27.25], [4.45, 10.76, 27.61], [2.23, 1.7, 27.78], [0.0, 8.17, 28.73], [2.21, 4.47, 28.5], [0.0, 0.31, 29.14], [4.44, 4.53, 30.41], [4.45, 1.83, 31.49], [2.22, 5.46, 32.65], [2.22, 2.28, 33.22], [4.44, 3.32, 55.88], [2.21, 1.91, 56.73], [2.22, 7.09, 54.16], [4.44, 5.4, 54.04], [4.44, 3.81, 51.74], [2.22, 2.14, 51.74], [2.22, 7.02, 49.38], [4.44, 5.35, 49.38], [4.44, 3.81, 47.03], [2.22, 2.14, 47.03], [2.22, 7.02, 44.68], [4.44, 5.35, 44.68], [4.44, 3.81, 42.32], [2.22, 2.14, 42.32], [2.22, 7.02, 39.97], [4.44, 5.35, 39.97], [4.44, 3.75, 37.63], [2.22, 2.08, 37.59], [2.21, 6.68, 35.97], [4.44, 5.21, 35.15], [4.44, 9.74, 55.88], [2.21, 8.33, 56.73], [2.22, 0.67, 54.16], [4.44, 11.82, 54.04], [4.44, 10.23, 51.74], [2.22, 8.56, 51.74], [2.22, 0.6, 49.38], [4.44, 11.77, 49.38], [4.44, 10.23, 47.03], [2.22, 8.56, 47.03], [2.22, 0.6, 44.68], [4.44, 11.77, 44.68], [4.44, 10.23, 42.32], [2.22, 8.56, 42.32], [2.22, 0.6, 39.97], [4.44, 11.77, 39.97], [0.0, 10.43, 37.48], [2.22, 8.74, 37.77], [2.22, 0.26, 35.42], [4.45, 11.49, 34.91]], "relaxed_positions_A": [[4.45, 8.24, 7.27], [4.45, 11.35, 7.69], [2.22, 8.19, 9.03], [2.22, 10.95, 10.05], [2.23, 6.76, 11.42], [4.45, 10.9, 12.02], [2.23, 1.77, 11.82], [0.01, 8.15, 12.79], [2.22, 4.37, 12.94], [0.01, 0.58, 13.29], [0.0, 4.62, 14.81], [2.22, 10.92, 15.13], [2.22, 7.76, 15.2], [0.0, 1.87, 15.75], [0.0, 10.96, 16.91], [2.22, 5.08, 17.47], [2.22, 1.91, 17.54], [0.0, 8.21, 17.85], [0.0, 12.51, 19.23], [2.22, 8.41, 19.72], [0.0, 4.66, 19.89], [2.22, 11.08, 20.67], [0.0, 1.99, 20.83], [2.22, 6.1, 21.32], [2.22, 1.8, 22.7], [0.0, 8.33, 23.01], [0.0, 11.5, 23.09], [2.22, 4.54, 23.64], [2.22, 8.29, 24.8], [0.0, 1.34, 25.36], [0.0, 4.51, 25.43], [2.22, 11.04, 25.74], [2.22, 6.99, 27.26], [4.45, 10.76, 27.6], [2.22, 1.71, 27.78], [-0.0, 8.2, 28.75], [2.22, 4.47, 28.5], [-0.0, 0.3, 29.15], [4.45, 4.52, 30.4], [4.45, 1.83, 31.49], [2.22, 5.5, 32.64], [2.22, 2.31, 33.22], [4.44, 3.33, 55.9], [2.22, 1.92, 56.75], [2.22, 7.1, 54.18], [4.45, 5.41, 54.06], [4.45, 3.82, 51.75], [2.22, 2.15, 51.75], [2.22, 7.03, 49.4], [4.44, 5.36, 49.4], [4.45, 3.82, 47.05], [2.22, 2.15, 47.05], [2.22, 7.03, 44.69], [4.44, 5.36, 44.69], [4.45, 3.82, 42.34], [2.22, 2.15, 42.34], [2.22, 7.03, 39.99], [4.44, 5.36, 39.99], [4.44, 3.78, 37.63], [2.22, 2.09, 37.61], [2.22, 6.69, 35.98], [4.44, 5.22, 35.14], [4.44, 9.75, 55.9], [2.22, 8.34, 56.75], [2.22, 0.68, 54.18], [4.45, 11.83, 54.06], [4.45, 10.24, 51.75], [2.22, 8.57, 51.75], [2.22, 0.61, 49.4], [4.44, 11.78, 49.4], [4.45, 10.24, 47.05], [2.22, 8.57, 47.05], [2.22, 0.61, 44.69], [4.44, 11.78, 44.69], [4.45, 10.24, 42.34], [2.22, 8.57, 42.34], [2.22, 0.61, 39.99], [4.44, 11.78, 39.99], [-0.0, 10.44, 37.48], [2.22, 8.76, 37.78], [2.22, 0.28, 35.43], [4.45, 11.51, 34.89]], "largest_force_eV_per_A": 0.015}, "notes_on_the_results": {"warnings": ["r²SCAN inverts InSb's bands, at least with spin–orbit coupling, so its shifts are those of its p and s levels at Γ, which were told apart once beforehand. Its edges are less sure for that."]}, "run_times": ["structure search with the learned potential PET-MAD and D3 (82 atoms): 219 s on 16 vCPUs (AMD EPYC).", "r²SCAN+rVV10 potentials and edges of a bulk crystal in our DFT code, 2 runs (2 to 28 atoms): 5 to 22 s each on 16 vCPUs (AMD EPYC, Intel Xeon).", "HSE06 band edges of a bulk crystal in our DFT code (28 atoms): 15 s on 60 vCPUs (AMD EPYC).", "HSE06 band edges of a bulk crystal in our DFT code (2 atoms): 6 s on 16 vCPUs (AMD EPYC).", "r²SCAN+rVV10 relaxation of a slab in our DFT code, 3 runs (40 to 82 atoms): 21 to 166 s each on 16 vCPUs (AMD EPYC).", "r²SCAN+rVV10 single point of a slab in our DFT code, 3 runs (40 to 82 atoms): 37 to 130 s each on 16 vCPUs (AMD EPYC, Intel Xeon)."]}